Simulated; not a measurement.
{"reaction": "Ti(CH3)Cl3 + Zn(C2H5)2 → Ti(C2H5)(CH3)Cl2 + Zn(C2H5)Cl", "what": "Exchange of ligands in the gas: Cl on Ti changes places with C2H5 on the Zn of Zn(C2H5)2.", "about": "One reaction of two uncharged molecules in the gas. The first is a precursor for atomic layer or chemical vapour deposition, a fragment of one or the product of its earlier exchanges, and the other a co-reactant, etchant, by-product or radical that it may meet. Such reactions run where doses overlap, and are only analogues of those on a surface. The reaction was listed by rule, so the same pair may react faster in another way, and its molecules may never have been made. Each is taken as a monomer, though some, such as BH3 and many of Al's, dimerise. Formulas show which atoms are joined, and no multiple bonds.", "method": {"program": "PySCF 2.15.1, in Gaussian basis sets with density fitting. Elements beyond Kr have scalar-relativistic core potentials, and lighter ones no relativity.", "search": "The learned potential OrbMol-v2 searched each molecule's shapes, conformers and spins. It sought the path from random guesses with the bonds half made, and by drawing the free molecules together, and followed each saddle down on both sides. Isomers of one complex are taken to interconvert freely.", "structures": "The lowest few forms of each molecule and the lowest path's saddles were relaxed in ωB97X-D3(BJ), in def2-TZVP with def2-SVP on C and H. So were that path's intermediates, and the reactants' complex and the deepest one where the potential binds them by over 34 kJ/mol, in one whole spin. That functional also gave the harmonic vibrations (by finite differences), the dipoles, the Mayer bond orders and the Hirshfeld charges, whose free atoms are spherical, spin-restricted Hartree–Fock ones.", "energies": "Single points on those structures in def2-TZVPD, with no counterpoise correction. ωB97M-V is the main method, and each molecule has the spin that is lowest in it. Open shells are unrestricted, and so is a singlet saddle, pair's complex or molecule with a partly filled d shell, where ωB97X-D3(BJ) finds that lower. Those states were tested for stability only in that functional, from which the others start. The d⁰ molecules of Cr, Ru and Os were tested too, unless a doubt says otherwise, but are taken as open shells only where all four functionals prefer that by 8 kJ/mol or more, since exact exchange favours it. Other singlet molecules are restricted and untested. r²SCAN has no exact exchange, and usually puts barriers too low. Spin–orbit coupling is left out, but for the levels of free O, OH and halogen atoms, which are from separate first-order PBE0 runs in our DFT code.", "CCSD(T)": "On restricted Hartree–Fock orbitals with a frozen core, in def2-TZVPP, plus MP2's change on going to def2-QZVPP. It isn't extrapolated to a complete basis. Transition metals' outer s and p shells, and the d shells of Ga to Br and In to I, are correlated in these valence bases with no counterpoise correction, which overbinds their saddles and complexes (by up to 26 kJ/mol, or 39%, in a few tests in MP2).", "thermal_terms": "Ideal gases at 1 bar, of rigid rotors with unscaled harmonic vibrations, each in one conformer. The entropy of modes under about 100 cm⁻¹ is damped by Grimme's formula. All the methods share these terms.", "rates": "Transition-state theory from the free reactants over each saddle, with Eckart's tunnelling. That is in series with their meeting, as hard spheres 5 Å across, and with the products' parting, by detailed balance with such a meeting (or for a single product, with its falling apart at kT/h). They're forward rates, in the limit of high pressure, with any complex in a steady state. An error of 10 kJ/mol changes one eightfold at 300 °C. The shared entropies' error can be tenfold too, and isn't in the spread."}, "known_errors": ["Against measurements on small molecules, ωB97M-V missed three of our five marks. Its reaction enthalpies are off by 7 kJ/mol on average (8%) in 27 cases with no transition metal, which passed, and by 20 (24%) in 14 with one, which missed. Its 16 rates of abstraction are off threefold on average, which passed. Its 12 other rates are off twentyfold, and their changes between like cases by 106%, which missed. The worst are its only two of transition metals: Ti(NMe2)4 with NH3 is ten million times too slow, for no known reason, and Fe(CO)4 with H2, which changes spin, 20,000 times too fast. Its 20 activation energies are off by 7 kJ/mol (42%), which missed. In that order CCSD(T), which lacks that Ti case, is off by 6%, 16%, elevenfold, eightfold and 21%. Four more cases have no calculated rate. Nearly all the rates are of silanes and germanes, and none is of Mo, W, Ru, Rh or Ir, nor of an exchange between centres, a silylation, an addition to an oxo or a transfer of O.", "In 47 random cases with a rate, most of them small, a separate search from other random starts gave one over ten times higher in 1 (2%), by 300,000 times, and over ten times lower in 2.", "DFT refines only the potential's lowest saddle for a stage, unless that fails. "], "molecules": {"Ti(CH3)Cl3": {"spin": "singlet", "reacting_bonds": ["Ti–Cl 2.17 Å, order 1.15"], "dipole_D": 1.74, "symmetry_number": 3}, "Zn(C2H5)2": {"spin": "singlet", "reacting_bonds": ["Zn–C 1.96 Å, order 0.97"], "charges_e": ["Zn +0.48"], "dipole_D": 0.13, "symmetry_number": 2}, "Ti(C2H5)(CH3)Cl2": {"spin": "singlet", "reacting_bonds": ["Ti–C 2.02 Å, order 1.12"], "dipole_D": 2.34, "symmetry_number": 1}, "Zn(C2H5)Cl": {"spin": "singlet", "reacting_bonds": ["Zn–Cl 2.11 Å, order 1.02"], "charges_e": ["Zn +0.50"], "dipole_D": 2.61, "symmetry_number": 1}}, "reaction_enthalpy_at_298_K_kJ_mol": {"ωB97M-V": -0.2, "PW6B95-D3(BJ)": 3.5, "PBE0-D3(BJ)": 3.8, "r²SCAN-D4": 9.9, "CCSD(T)": 9.5, "range": "10.1 kJ/mol, of values near zero", "signs": "too near zero to tell"}, "of_which_zero_point_kJ_mol": -2.7, "reaction_entropy_at_298_K_J_mol_K": 10.9, "ωB97M-V_reaction_free_energy_at_1_bar_kJ_mol": {"100 °C": -4.1, "200 °C": -5.0, "300 °C": -5.9, "400 °C": -6.8}, "paths": [{"whole_spin": "singlet", "tries": 200, "path": "The lowest found. A lower one may exist.", "stages": [{"saddle_between": "an intermediate with both the old and the new bonds and the products' complex, by descents in DFT", "imaginary_mode_cm-1": "34i", "enthalpy_over_the_free_reactants_at_298_K_kJ_mol": {"ωB97M-V": 0.3, "PW6B95-D3(BJ)": -7.8, "PBE0-D3(BJ)": -2.7, "r²SCAN-D4": -0.8, "range": "8.1 kJ/mol, of values near zero", "signs": "too near zero to tell"}, "of_which_zero_point_kJ_mol": 4.9, "entropy_at_298_K_J_mol_K": -199.1, "parting": ["Ti–Cl 2.44 Å, order 0.69", "Zn–C 2.12 Å, order 0.51"], "forming": ["Ti–C 2.27 Å, order 0.61", "Zn–Cl 2.38 Å, order 0.46"], "other_bonds_between_the_two": ["Ti–Zn 2.77 Å, order 0.14", "Ti–H 2.17 Å, order 0.12"], "charge_on_the_first_reactants_atoms_e": -0.13, "structure_Å": "Ti 0.00 0.00 0.00; C 1.13 0.66 1.59; H 1.77 1.44 1.15; H 0.50 1.06 2.39; H 1.75 -0.17 1.98; Cl 1.75 -0.06 -1.35; Cl -1.18 -1.03 1.87; Cl -1.37 1.65 -0.47; Zn -2.64 -0.83 0.01; C -1.04 -1.70 -1.07; H -1.60 -2.62 -0.80; H -0.02 -2.03 -0.76; C -1.11 -1.44 -2.58; H -0.70 -0.46 -2.85; H -0.55 -2.20 -3.16; H -2.16 -1.46 -2.92; C -4.58 -0.58 -0.04; H -5.07 -1.55 0.15; H -4.88 -0.29 -1.06; C -5.07 0.47 0.98; H -4.80 0.18 2.01; H -4.61 1.46 0.79; H -6.16 0.60 0.95"}], "lowest_complexes_found": [{"what": "the products' complex", "enthalpy_over_the_free_reactants_at_298_K_kJ_mol": {"ωB97M-V": -50.7, "PW6B95-D3(BJ)": -48.5, "PBE0-D3(BJ)": -46.4, "r²SCAN-D4": -38.0, "range": "12.7 kJ/mol, 28% of their mean size", "signs": "agree"}, "entropy_at_298_K_J_mol_K": -161.6, "parting": ["Ti–Cl 2.49 Å, order 0.57", "Zn–C 4.60 Å, order 0.00"], "forming": ["Ti–C 2.04 Å, order 1.13", "Zn–Cl 2.31 Å, order 0.52"], "other_bonds_between_the_two": ["Cl–Zn 2.30 Å, order 0.54"], "charge_on_the_first_reactants_atoms_e": -0.2}]}], "rates": {"°C": [100, 200, 300, 400], "log10_rate_constant_cm3_per_molecule_and_s": {"ωB97M-V": [-16.9, -16.8, -16.6, -16.5], "PW6B95-D3(BJ)": [-15.8, -15.9, -15.9, -15.9], "PBE0-D3(BJ)": [-16.5, -16.4, -16.4, -16.3], "r²SCAN-D4": [-16.8, -16.6, -16.5, -16.4], "range": [1.1, 0.9, 0.7, 0.6]}, "ωB97M-V_log10_chance_per_collision": [-7.3, -7.2, -7.1, -7.1], "ωB97M-V_limited_at_300_°C_by": "a saddle", "ωB97M-V_tunnelling_factor_at_the_highest_saddle": [1.0, 1.0, 1.0, 1.0]}, "doubts": ["Some of these results are doubtful; see the notes after them."], "notes_on_the_results": {"doubts": ["In DFT the singlet path stops at an intermediate, and the rest of the way wasn't followed, so a higher saddle may have been missed.", "Its highest saddle lies below the free reactants in electronic energy, where transition-state theory overstates the rate. No barrier was sought on the way into the complex before it."]}, "run_times": ["search over shapes, conformers and spins, with the learned potential OrbMol-v2, 4 runs (8 to 15 atoms): 19 to 34 s each on 4 vCPUs (AMD EPYC, Intel Xeon).", "ωB97X-D3(BJ) relaxations and vibrations, and single points in four functionals, in PySCF, 3 runs (8 to 15 atoms): 237 to 896 s each on 8 vCPUs (AMD EPYC).", "ωB97X-D3(BJ) relaxations and vibrations, and single points in four functionals, in PySCF (9 atoms): 205 s on 4 vCPUs (AMD EPYC).", "search for a reaction's path, with the learned potential OrbMol-v2, 2 runs (23 atoms): 1,026 to 1,032 s each on 16 vCPUs (AMD EPYC, Intel Xeon).", "ωB97X-D3(BJ) saddle search and vibrations, and single points in four functionals, in PySCF (23 atoms): 9,497 s on 16 vCPUs (Intel Xeon).", "ωB97X-D3(BJ) relaxation of a complex, its vibrations, and single points in four functionals, in PySCF (23 atoms): 2,348 s on 16 vCPUs (AMD EPYC).", "CCSD(T) in a triple-zeta basis, and MP2 in that and a quadruple-zeta one, in PySCF, 2 runs (8 to 9 atoms): 350 to 796 s each on 8 vCPUs (AMD EPYC).", "CCSD(T) in a triple-zeta basis, and MP2 in that and a quadruple-zeta one, in PySCF, 2 runs (14 to 15 atoms): 1,568 to 3,162 s each on 16 vCPUs (AMD EPYC)."]}